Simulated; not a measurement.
{"title": "Cd dissolved in ordered Ta₄N₃", "series": ["Cd in conducting nitrides, between the sites", "Cd in conducting nitrides, on a metal's site", "Cd in conducting nitrides, on a non-metal's site", "Guests in ordered Ta₄N₃, between the sites", "Guests in ordered Ta₄N₃, on the N site", "Guests in ordered Ta₄N₃, on the Ta site"], "method": "Plane-wave PAW DFT in our DFT code, in a neutral periodic cell of the ideal crystal, of fixed size, at 0 K, with no zero-point energy or spin–orbit coupling. The learned potential PET-MAD-S 1.6 proposed starting structures, and gives none of the values. r²SCAN relaxed them with quicker settings: a 2×2×2 k-mesh, a smearing of 0.2 eV, coarser grids, larger cores for a host's late metals, and plane waves that fade out around 390 eV. r²SCAN's energies are single points at those structures, on a 6×6×6 mesh (interpolated from a coarser one) with that cutoff at 510 eV and a search for lower electronic and magnetic states, and are extrapolated from a smearing of 0.1 eV to none. PBEsol, RPBE and optB86b-vdW gave single points on the coarse mesh, with spin only where r²SCAN has moments and with those structures stretched to each one's own lattice, and take r²SCAN's correction for the mesh. As a second code, VASP repeated r²SCAN's single points on the coarse mesh, at 600 eV and with its own PAW datasets, and takes the same correction. It's left out where its run seems to have lost the guest's moment, or didn't converge. Tantalum has 13 valence electrons.", "definitions": "A solution energy is that of putting one guest atom in the crystal, and is positive where that costs energy. The guest comes from hexagonal close-packed Cd. A removed host atom joins its own pure element (body-centred cubic Ta; N₂ gas), so energies for different sites aren't for one equilibrium. A relaxation volume is by how much the defect would swell the crystal at a fixed shape (which the bulk modulus also assumes), from the cell's pressure. The strain energy is roughly what that swelling would take off the solution energy, and hasn't been taken off.", "known_errors": "These solution energies haven't been checked against measurements. In tests, a final mesh 1.6 times as dense moved 9 solution energies by 0.03 eV on average (0.9% of their size, and 0.06 eV at most). Cells of twice the size moved 15 solution energies by 0.05 eV on average (1.4% of their size, and 0.19 eV at most). VASP in our DFT code's place moved 9 solution energies by 0.01 eV on average (0.3% of their size, and 0.03 eV at most).", "host": {"name": "ordered Ta₄N₃", "structure": "Nb₄N₃ type, which is rock salt with ordered vacancies on a quarter of the nitrogen sites", "space_group": "I4/mmm (139)", "r²SCAN lattice constants, Å": [4.381, 4.381, 8.578], "r²SCAN bulk modulus, GPa": 324, "supercell": "112 sites, at least 12.26 Å from their images", "formation energy, eV per atom": {"r²SCAN": -1.06, "PBEsol": -1.1, "RPBE": -0.75, "optB86b-vdW": -1.09, "r²SCAN in VASP": -1.06}, "r²SCAN mean Bader charges, e": {"Ta": 1.41, "N": -1.89}}, "sites": {"on the Ta site": {"solution energy, eV": {"against pure Ta": {"r²SCAN": 2.91, "PBEsol": 3.29, "RPBE": 2.97, "optB86b-vdW": 3.11, "r²SCAN in VASP": 2.91}}, "agreement": "r²SCAN, PBEsol, RPBE and optB86b-vdW put it from 2.91 to 3.29 eV, a spread of 13% of r²SCAN's value.", "in r²SCAN": {"guest's nearest atoms' distances, Å": {"N": [2.32, 2.32, 2.32, 2.32, 2.79], "Ta": [2.8, 2.8, 2.8, 2.8]}, "guest's Bader charge, e": 0.61, "guest's Bader volume, Å³": 13.6, "guest's moment, μB": 0.0, "relaxation volume, Å³": 4.1, "those distances in the perfect crystal, Å": {"N": [2.2, 2.2, 2.2, 2.2, 2.3]}, "guest's distance from the site, Å": 0.42, "largest move of a host atom, Å": 0.11, "strain energy of the fixed cell, eV": 0.01, "atoms around the guest (x y z from it, Å)": "N 0.00 -2.25 0.58; N 0.00 2.25 0.58; N 2.25 0.00 0.58; N -2.25 0.00 0.58; N 0.00 0.00 2.79; Ta 0.00 -2.30 -1.60; Ta 2.30 0.00 -1.60; Ta -2.30 0.00 -1.60; Ta 0.00 2.30 -1.60; Ta 2.19 2.19 0.73; Ta -2.19 2.19 0.73; Ta -2.19 -2.19 0.73; Ta 2.19 -2.19 0.73; Ta 0.00 -2.17 2.70; Ta 2.17 0.00 2.70; Ta -2.17 0.00 2.70; Ta 0.00 2.17 2.70; N 2.20 -2.20 -1.57; N 2.20 2.20 -1.57; N -2.20 -2.20 -1.57; N -2.20 2.20 -1.57", "each Wyckoff site's energy over the lowest, with the quicker settings, eV": [["4c", 1.19], ["4e", 0.0]]}}, "on the N site": {"solution energy, eV": {"against pure N": {"r²SCAN": 9.94, "PBEsol": 10.14, "RPBE": 9.18, "optB86b-vdW": 9.87, "r²SCAN in VASP": 9.95}}, "agreement": "r²SCAN, PBEsol, RPBE and optB86b-vdW put it from 9.18 to 10.14 eV, a spread of 10% of r²SCAN's value.", "in r²SCAN": {"guest's nearest atoms' distances, Å": {"Ta": [2.49, 2.49, 2.49, 2.49, 2.53, 2.53], "N": [3.11, 3.11, 3.11, 3.11, 3.11, 3.11, 3.11, 3.11]}, "guest's Bader charge, e": -0.98, "guest's Bader volume, Å³": 17.0, "guest's moment, μB": 0.0, "relaxation volume, Å³": 18.6, "those distances in the perfect crystal, Å": {"Ta": [2.19, 2.19, 2.19, 2.19, 2.3, 2.3]}, "guest's distance from the site, Å": 0.0, "largest move of a host atom, Å": 0.3, "strain energy of the fixed cell, eV": 0.27, "atoms around the guest (x y z from it, Å)": "Ta 0.00 2.49 0.00; Ta 2.49 0.00 0.00; Ta -2.49 0.00 0.00; Ta 0.00 -2.49 0.00; Ta 0.00 0.00 -2.53; Ta 0.00 0.00 2.53; N -2.21 0.00 -2.19; N 0.00 -2.21 -2.19; N 2.21 0.00 -2.19; N 0.00 2.22 -2.19; N -2.21 0.00 2.19; N 0.00 2.22 2.19; N 0.00 -2.22 2.19; N 2.22 0.00 2.19", "each Wyckoff site's energy over the lowest, with the quicker settings, eV": [["2a", 0.0], ["4d", 1.89]]}}, "added, as an interstitial": {"solution energy, eV": {"r²SCAN": 8.42, "PBEsol": 7.82, "RPBE": 8.08, "optB86b-vdW": 7.78, "r²SCAN in VASP": 8.39}, "agreement": "r²SCAN, PBEsol, RPBE and optB86b-vdW put it from 7.78 to 8.42 eV, a spread of 8% of r²SCAN's value.", "in r²SCAN": {"form": "The guest lies off the sites, 1.99 Å from the nearest.", "guest's nearest atoms' distances, Å": {"Ta": [2.45, 2.45, 2.49, 2.49, 2.5, 2.5], "N": [3.06, 3.06, 3.06, 3.07, 3.08, 3.08, 3.09, 3.09, 3.09, 3.1, 3.11, 3.12]}, "guest's Bader charge, e": -0.82, "guest's Bader volume, Å³": 16.4, "guest's moment, μB": 0.0, "relaxation volume, Å³": 18.7, "atoms around the guest (x y z from it, Å)": "Ta 0.05 -0.03 2.45; Ta 0.05 -0.02 -2.45; Ta -2.49 -0.01 0.00; Ta 0.02 2.49 0.00; Ta 0.02 -2.50 0.00; Ta 2.50 -0.01 0.00; N -2.18 -0.01 2.14; N -2.18 -0.01 -2.15; N 0.01 2.19 2.14; N 0.01 2.19 -2.14; N 0.01 -2.22 2.14; N 0.01 -2.22 -2.14; N 2.23 -0.01 2.14; N -2.18 2.19 0.00; N 2.23 -0.01 -2.14; N -2.18 -2.20 0.00; N 2.21 2.19 0.00; N 2.21 -2.20 0.00", "strain energy of the fixed cell, eV": 0.27}}}, "notes_on_the_results": {"doubts": ["In r²SCAN this ideal crystal would gain by forming vacancies at any chemical potentials, so a real one probably differs from it, and nothing is given for an equilibrium."]}, "run_times": ["r²SCAN relaxation of the perfect supercell, in our DFT code (112 atoms): 73 s on 16 vCPUs (AMD EPYC).", "r²SCAN single points at the full cutoff, on the fine mesh with a search for lower electronic states, and on the coarse mesh, in our DFT code (112 atoms): 1,028 s on 16 vCPUs (AMD EPYC).", "single points in PBEsol, RPBE, optB86b-vdW, in our DFT code (112 atoms): 108 s on 8 vCPUs (AMD EPYC).", "relaxations of a reference crystal or molecule in each functional, in our DFT code, 8 runs (1 to 7 atoms): 5 to 128 s each on 8 vCPUs (AMD EPYC).", "a search for single sites' forms with the learned potential PET-MAD-S 1.6, which only proposes structures, 2 runs (112 atoms): 157 to 350 s each on 4 vCPUs (Intel Xeon).", "r²SCAN relaxations of one site, in our DFT code, 2 runs (112 atoms): 282 to 341 s each on 8 vCPUs (AMD EPYC 9755).", "r²SCAN single points at the full cutoff, on the fine mesh with a search for lower electronic states, and on the coarse mesh, in our DFT code, 9 runs (112 to 113 atoms): 43 to 59 s each on one H100.", "single points in PBEsol, RPBE, optB86b-vdW, in our DFT code, 3 runs (112 to 113 atoms): 14 to 37 s each on one H100.", "a search for forms and paths with the learned potential PET-MAD-S 1.6, which only proposes structures, 2 runs (113 atoms): 1,716 to 4,371 s each on 8 vCPUs (Intel Xeon).", "a stretch of the search for the lowest path, which is many r²SCAN relaxations and elastic bands, in our DFT code, 2 runs (113 atoms): 721 to 857 s each on one H100.", "a search for forms and paths with the learned potential PET-OMat-S 1.0, which only proposes structures (113 atoms): 3,528 s on 8 vCPUs (AMD EPYC)."]}